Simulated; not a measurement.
{"series": "Selective deposition: HfCp₂Me₂ [bis(cyclopentadienyl)dimethylhafnium] on a layer of hexyne [3-hexyne] on each surface", "what_changes": "the surface", "about": "These values are gathered from the members' own records, and the series may have further members that aren't given here. A pair of members is compared in the methods that have both. The methods disagree on it if two put it in opposite orders, each by more than any stated margin, and it's otherwise too close to tell if one is within that margin. Signs are counted likewise. A percentage is null where the mean size is within the margin. Agreement between methods doesn't show that they're right.", "quantities": [{"quantity": "the whole precursor's adsorption energy on the full layer, in eV", "methods_and_checks": ["Plane-wave PAW DFT on slabs in the DFT code. Learned potentials proposed the structures, r²SCAN+rVV10 converged them, and any other method is a single point on those. Energies have no zero-point terms. Each member has the fastest of its searched reactions, by transition-state theory at 250 °C and 10 Pa, so the sort can change along the series. A product can fall back until its by-product leaves, or until a further step uses it up, which is assumed to take a second. An H atom that splits off an arriving molecule on a metal is assumed not to return. The layer is one packing in a small periodic cell, on an ideal slab, and a missing molecule repeats in every cell. A real layer has a range of gaps, and boundaries and dirt, and can spread aside to make room. A co-reactant can also change it, as by hydrolysing a silane's remaining ligands. So these numbers don't say whether a real film grows. No barrier in a layer has been checked against a measurement. Forty cases on layers were searched again, from another seed and with twice the effort. In r²SCAN+rVV10, 76 bound states moved by 0.06 eV on average (5% of the binding), and three were lower by 0.2 to 0.9 eV. 126 reactions' tops moved by 0.15 eV (13% of their mean distance from the gas's level): 12 were lower by 0.2 to 1.3 eV, and 14 higher by 0.2 to 1.0. So the fastest rate at 250 °C moved over a hundredfold on 17 of 75 faces. Both searches share their potentials and their rules for sites, and can miss the same path. These are calculated steps on ideal slabs, and no forecast of whether or where a film grows, even where the methods agree. A rule that we built on such steps called 22 of 50 published cases of selective deposition rightly (44%), where always saying “no selectivity” gets 25."], "members": [{"member": "bare Ru(0001)", "r²SCAN+rVV10": -0.68, "rev-vdW-DF2": -0.58, "optB88-vdW": -0.82}, {"member": "bare W(110)", "r²SCAN+rVV10": -0.63, "rev-vdW-DF2": -0.52, "optB88-vdW": -0.76}]}, {"quantity": "the energy of the fastest reaction's top on the full layer, from the reactants, in eV", "methods_and_checks": ["Plane-wave PAW DFT on slabs in the DFT code. Learned potentials proposed the structures, r²SCAN+rVV10 converged them, and any other method is a single point on those. Energies have no zero-point terms. Each member has the fastest of its searched reactions, by transition-state theory at 250 °C and 10 Pa, so the sort can change along the series. A product can fall back until its by-product leaves, or until a further step uses it up, which is assumed to take a second. An H atom that splits off an arriving molecule on a metal is assumed not to return. The layer is one packing in a small periodic cell, on an ideal slab, and a missing molecule repeats in every cell. A real layer has a range of gaps, and boundaries and dirt, and can spread aside to make room. A co-reactant can also change it, as by hydrolysing a silane's remaining ligands. So these numbers don't say whether a real film grows. No barrier in a layer has been checked against a measurement. Forty cases on layers were searched again, from another seed and with twice the effort. In r²SCAN+rVV10, 76 bound states moved by 0.06 eV on average (5% of the binding), and three were lower by 0.2 to 0.9 eV. 126 reactions' tops moved by 0.15 eV (13% of their mean distance from the gas's level): 12 were lower by 0.2 to 1.3 eV, and 14 higher by 0.2 to 1.0. So the fastest rate at 250 °C moved over a hundredfold on 17 of 75 faces. Both searches share their potentials and their rules for sites, and can miss the same path. These are calculated steps on ideal slabs, and no forecast of whether or where a film grows, even where the methods agree. A rule that we built on such steps called 22 of 50 published cases of selective deposition rightly (44%), where always saying “no selectivity” gets 25."], "members": [{"member": "bare Ru(0001)", "note": "HfCp₂Me₂ → C₁₂H₁₅Hf* + H*, by C–H scission. Somewhere on its path inhibitors have moved across the face, with no barrier calculated for that.", "r²SCAN+rVV10": 2.12, "rev-vdW-DF2": 2.34, "optB88-vdW": 2.14}, {"member": "bare W(110)", "note": "HfCp₂Me₂ → Hf(C₅H₅)₂Me* + Me*. Its product has a HfC₁₁H₁₃ with no bond to the face or the layer. Whether that would stay wasn't calculated.", "r²SCAN+rVV10": 2.57, "rev-vdW-DF2": 2.58, "optB88-vdW": 2.35}]}, {"quantity": "the whole precursor's adsorption energy on the layer with one molecule missing, in eV", "methods_and_checks": ["Plane-wave PAW DFT on slabs in the DFT code. Learned potentials proposed the structures, r²SCAN+rVV10 converged them, and any other method is a single point on those. Energies have no zero-point terms. Each member has the fastest of its searched reactions, by transition-state theory at 250 °C and 10 Pa, so the sort can change along the series. A product can fall back until its by-product leaves, or until a further step uses it up, which is assumed to take a second. An H atom that splits off an arriving molecule on a metal is assumed not to return. The layer is one packing in a small periodic cell, on an ideal slab, and a missing molecule repeats in every cell. A real layer has a range of gaps, and boundaries and dirt, and can spread aside to make room. A co-reactant can also change it, as by hydrolysing a silane's remaining ligands. So these numbers don't say whether a real film grows. No barrier in a layer has been checked against a measurement. Forty cases on layers were searched again, from another seed and with twice the effort. In r²SCAN+rVV10, 76 bound states moved by 0.06 eV on average (5% of the binding), and three were lower by 0.2 to 0.9 eV. 126 reactions' tops moved by 0.15 eV (13% of their mean distance from the gas's level): 12 were lower by 0.2 to 1.3 eV, and 14 higher by 0.2 to 1.0. So the fastest rate at 250 °C moved over a hundredfold on 17 of 75 faces. Both searches share their potentials and their rules for sites, and can miss the same path. These are calculated steps on ideal slabs, and no forecast of whether or where a film grows, even where the methods agree. A rule that we built on such steps called 22 of 50 published cases of selective deposition rightly (44%), where always saying “no selectivity” gets 25."], "members": [{"member": "bare Ru(0001)", "r²SCAN+rVV10": -0.6, "rev-vdW-DF2": -0.51, "optB88-vdW": -0.73}, {"member": "bare W(110)", "r²SCAN+rVV10": -0.81, "rev-vdW-DF2": -0.67, "optB88-vdW": -0.94}]}, {"quantity": "the energy of the fastest reaction's top on the layer with one molecule missing, from the reactants, in eV", "methods_and_checks": ["Plane-wave PAW DFT on slabs in the DFT code. Learned potentials proposed the structures, r²SCAN+rVV10 converged them, and any other method is a single point on those. Energies have no zero-point terms. Each member has the fastest of its searched reactions, by transition-state theory at 250 °C and 10 Pa, so the sort can change along the series. A product can fall back until its by-product leaves, or until a further step uses it up, which is assumed to take a second. An H atom that splits off an arriving molecule on a metal is assumed not to return. The layer is one packing in a small periodic cell, on an ideal slab, and a missing molecule repeats in every cell. A real layer has a range of gaps, and boundaries and dirt, and can spread aside to make room. A co-reactant can also change it, as by hydrolysing a silane's remaining ligands. So these numbers don't say whether a real film grows. No barrier in a layer has been checked against a measurement. Forty cases on layers were searched again, from another seed and with twice the effort. In r²SCAN+rVV10, 76 bound states moved by 0.06 eV on average (5% of the binding), and three were lower by 0.2 to 0.9 eV. 126 reactions' tops moved by 0.15 eV (13% of their mean distance from the gas's level): 12 were lower by 0.2 to 1.3 eV, and 14 higher by 0.2 to 1.0. So the fastest rate at 250 °C moved over a hundredfold on 17 of 75 faces. Both searches share their potentials and their rules for sites, and can miss the same path. These are calculated steps on ideal slabs, and no forecast of whether or where a film grows, even where the methods agree. A rule that we built on such steps called 22 of 50 published cases of selective deposition rightly (44%), where always saying “no selectivity” gets 25."], "members": [{"member": "bare Ru(0001)", "note": "HfCp₂Me₂ → C₁₂H₁₅Hf* + H*, by C–H scission.", "r²SCAN+rVV10": 1.1, "rev-vdW-DF2": 1.4, "optB88-vdW": 1.26}, {"member": "bare W(110)", "note": "HfCp₂Me₂ → Hf(C₅H₅)₂Me* + Me*, where the product has changes beyond this equation (1 C–H bond parted). Its top is a constrained structure, and no saddle. Somewhere on its path other bonds changed too, or an inhibitor was pushed up.", "r²SCAN+rVV10": 1.86, "rev-vdW-DF2": 2.14, "optB88-vdW": 2.31}]}]}